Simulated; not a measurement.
{"property": "segregation of a dopant, solute or vacancy to a planar fault", "host": "Ru", "host_structure": "hcp", "fault": "coherent twin boundary on (1 0 -1 2)", "guest": "Os on a site of Ru", "series": ["Guests on sites of Ru at the coherent twin boundary on (1 0 -1 2) in hcp Ru"], "definition": "A segregation energy is that of the cell with the guest at a site, less that with it at the reference, 8.2 Å from the fault's middle. A negative one means that the fault binds the guest. The crystal is mirrored across the boundary.", "method": "r²SCAN, with plane waves and PAW, in a fixed periodic cell of 264 sites, in which the faults lie 17 Å apart and the guest 10.3 Å from its images. The learned potential PET-MAD, which knows no charge, relaxed 15 starts, with the guest or its neighbours pushed off each site. r²SCAN relaxed every atom, from each ideal site, keeping each start's symmetry. The plane waves faded out smoothly about a cutoff of 540 eV, with Gaussian smearing of 0.2 eV, and energies are taken to zero width. It was relaxed on 3×3×1 k-points, and its energy is on 6×6×2. The DFT code's search for lower electronic states ran on each final structure, on the coarser mesh, and included magnetic ones. PBEsol and RPBE repeated the main sites as single points on r²SCAN's structures, at 360 and 360 eV. The structures were scaled by 0.996 for PBEsol and 1.011 for RPBE, which brings the pure host to that functional's own volume. There is no spin–orbit coupling, and no vibration or temperature. Neighbours are listed out to 3.22 Å, or to 1.22 times the nearest one's distance if that is more.", "known_errors": "These segregation energies haven't been checked against measurements. Wider or longer cells, or denser k-meshes, moved the energies of ten substitutional solutes in nonmagnetic elemental metals by 0.005 eV (5%) on average, and at most by 0.02. Larger cells weren't tried in compounds. A search with three times the starts and no symmetry changed one of 13 cases drawn at random, none of them an interstitial, by over 0.01 eV. That was Ni in TiN, by 0.06, which can leave its site in several directions. A metal's expansion is an estimate, corrected by the finer mesh's stress and a guessed stiffness, and can differ by 0.05 Å from its relaxed structure's.", "segregation_energy_on_the_tighter_site_in_the_fault's_middle_plane_eV": {"r2SCAN": 0.014, "PBEsol": 0.028, "RPBE": 0.004}, "agreement": "A method is within 0.01 of zero, so the sign is unsure. They span 0.024, or 157% of their mean size.", "sites": [{"height_ang": 0.0, "segregation_energy_eV": {"r2SCAN": 0.014, "PBEsol": 0.028, "RPBE": 0.004}, "r2SCAN": {"without_the_guest": {"neighbours_ang": "4 Ru at 2.530, 1 Ru at 2.589, 4 Ru at 2.641, 2 Ru at 2.704", "bader_charge_e": -0.01}, "neighbours_ang": "4 Ru at 2.535, 1 Ru at 2.588, 4 Ru at 2.642, 2 Ru at 2.710", "move_off_the_site_ang": 0.0, "bader_charge_e": -0.11, "segregation_on_the_coarser_mesh_eV": 0.017}}, {"height_ang": 0.0, "segregation_energy_eV": {"r2SCAN": 0.094, "PBEsol": 0.076, "RPBE": 0.102}, "r2SCAN": {"without_the_guest": {"neighbours_ang": "1 Ru at 2.589, 4 Ru at 2.669, 2 Ru at 2.704, 4 Ru at 2.928, 2 Ru at 2.934", "bader_charge_e": 0.01}, "neighbours_ang": "1 Ru at 2.596, 4 Ru at 2.665, 2 Ru at 2.698, 6 Ru at 2.926", "move_off_the_site_ang": 0.0, "bader_charge_e": -0.13, "segregation_on_the_coarser_mesh_eV": 0.095}}, {"height_ang": -1.31, "segregation_energy_eV": {"r2SCAN": 0.021}, "r2SCAN": {"without_the_guest": {"neighbours_ang": "1 Ru at 2.619, 2 Ru at 2.641, 2 Ru at 2.647, 2 Ru at 2.669, 2 Ru at 2.704, 2 Ru at 2.715, 1 Ru at 2.802", "bader_charge_e": -0.01}, "neighbours_ang": "1 Ru at 2.622, 4 Ru at 2.647, 2 Ru at 2.664, 2 Ru at 2.704, 2 Ru at 2.710, 1 Ru at 2.799", "move_off_the_site_ang": 0.0, "bader_charge_e": -0.13, "segregation_on_the_coarser_mesh_eV": 0.02}}, {"height_ang": -7.66, "segregation_energy_eV": {"r2SCAN": -0.004}, "r2SCAN": {"without_the_guest": {"neighbours_ang": "3 Ru at 2.635, 2 Ru at 2.644, 1 Ru at 2.652, 4 Ru at 2.704, 2 Ru at 2.709", "bader_charge_e": 0.0}, "neighbours_ang": "3 Ru at 2.635, 2 Ru at 2.644, 1 Ru at 2.652, 6 Ru at 2.706", "move_off_the_site_ang": 0.0, "bader_charge_e": -0.12, "segregation_on_the_coarser_mesh_eV": -0.003}}, {"height_ang": -8.18, "role": "the reference", "stands_at_eV": 0.0, "r2SCAN": {"without_the_guest": {"neighbours_ang": "4 Ru at 2.637, 2 Ru at 2.654, 2 Ru at 2.697, 2 Ru at 2.704, 2 Ru at 2.709", "bader_charge_e": 0.0}, "neighbours_ang": "4 Ru at 2.638, 2 Ru at 2.655, 2 Ru at 2.699, 4 Ru at 2.707", "move_off_the_site_ang": 0.0, "bader_charge_e": -0.12}}], "relaxation_volume_at_the_reference_from_the_cell's_pressure_r2SCAN_ang3": 0.5, "clean_fault_r2SCAN": {"energy_mJ_per_m2": 981, "expansion_along_the_normal_ang": 0.09, "volume_for_each_site_ang3": 13.57}, "perfect_crystal_r2SCAN": {"space_group": "P6_3/mmc (194)", "unstrained_cell_to_which_the_indices_refer": {"a_ang": 2.704, "b_ang": 2.704, "c_ang": 4.263, "alpha": 90.0, "beta": 90.0, "gamma": 120.0}, "bulk_modulus_at_fixed_shape_and_sites_GPa": 338}, "structures_r2SCAN": {"about": "The atoms are those nearest the guest, in Å from it, with z along the fault's normal.", "cell_ang": [[8.113, -6.333, 0.0], [8.113, 6.333, 0.0], [0.0, 0.0, 34.85]], "at_a_height_of_0.0_ang": ["Os 0.000 0.000 0.000", "Ru -1.356 -0.875 -1.954", "Ru -1.356 -0.875 1.954", "Ru 1.356 -0.875 -1.954", "Ru 1.356 -0.875 1.954", "Ru 0.000 -2.588 0.000", "Ru -1.350 1.855 -1.310", "Ru -1.350 1.855 1.310", "Ru 1.350 1.855 -1.310", "Ru 1.350 1.855 1.310", "Ru 2.710 0.001 0.000", "Ru -2.710 0.001 0.000", "Ru 0.000 0.879 -3.458", "Ru 0.000 0.879 3.459", "Ru 2.708 -2.591 0.000", "Ru -2.708 -2.591 0.000", "Ru 0.000 3.750 0.000", "Ru 0.000 -2.875 -2.924", "Ru 0.000 -2.875 2.924", "Ru -2.704 0.879 -3.454", "Ru -2.704 0.879 3.454", "Ru 2.704 0.879 -3.454", "Ru 2.704 0.879 3.454", "Ru 0.000 3.460 -2.920", "Ru 0.000 3.460 2.920", "Ru 4.056 -0.876 -1.952", "Ru 4.056 -0.876 1.952", "Ru -4.056 -0.876 -1.952", "Ru -4.056 -0.876 1.952", "Ru -2.704 3.746 0.000"], "at_the_reference": ["Os 0.000 0.000 0.000", "Ru 0.000 2.584 0.518", "Ru -1.355 0.851 2.097", "Ru 1.355 0.851 2.097", "Ru 0.000 -0.276 -2.624", "Ru 1.354 -2.020 -1.065", "Ru -1.354 -2.020 -1.065", "Ru 1.350 -1.742 1.558", "Ru -1.350 -1.742 1.558", "Ru 2.705 0.002 -0.002", "Ru -2.705 0.002 -0.002", "Ru -1.355 1.728 -1.585", "Ru 1.355 1.728 -1.585", "Ru 0.000 -0.874 3.654", "Ru 2.706 -0.280 -2.626", "Ru -2.707 2.587 0.521", "Ru 2.707 2.587 0.521", "Ru -2.706 -0.280 -2.626", "Ru 0.000 -3.753 0.520", "Ru 0.000 2.870 3.156", "Ru 0.000 -2.872 -3.164", "Ru 2.704 -0.873 3.651", "Ru -2.704 -0.873 3.651", "Ru -1.352 4.312 -1.066", "Ru 1.352 4.312 -1.066", "Ru -4.055 0.852 2.098", "Ru 4.055 0.852 2.098", "Ru 2.704 -3.749 0.520", "Ru -2.704 -3.749 0.520", "Ru 4.056 -2.020 -1.067"]}, "run_times": ["r²SCAN relaxation of the perfect crystal, in the DFT code (2 atoms): 19 s on 8 vCPUs (AMD EPYC).", "a search of a boundary's structures on the learned potential PET-MAD (44 atoms): 78 s on 16 vCPUs (AMD EPYC).", "r²SCAN relaxation of a fault, with single points of it and of the perfect crystal, in the DFT code (44 atoms): 1,285 s on 16 vCPUs (AMD EPYC).", "a search of a guest's sites and forms on the learned potential PET-MAD (264 atoms): 70 s on 16 vCPUs (AMD EPYC).", "r²SCAN runs of the wide cell without a guest, in the DFT code, 2 runs (264 atoms): 722 to 813 s each on 16 vCPUs (AMD EPYC).", "r²SCAN relaxation and single point of a guest at one site, in the DFT code, 5 runs (264 atoms): 199 to 269 s each on one H200.", "PBEsol search for the perfect crystal's volume, in the DFT code (2 atoms): 7 s on 8 vCPUs (AMD EPYC).", "PBEsol single points on r²SCAN's structures, in the DFT code, 3 runs (264 atoms): 1,841 to 2,812 s each on 32 vCPUs (Intel Xeon).", "RPBE search for the perfect crystal's volume, in the DFT code (2 atoms): 9 s on 8 vCPUs (AMD EPYC).", "RPBE single points on r²SCAN's structures, in the DFT code, 3 runs (264 atoms): 2,287 to 2,855 s each on 32 vCPUs (AMD EPYC, Intel Xeon)."]}